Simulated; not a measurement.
{"formula": "YNi3Zn2", "space_group": "Cmmm", "property": "Bader charges", "method": {"name": "r²SCAN, with Bader's analysis of the density", "program": "our DFT code", "known_error": "In our tests on over 100 crystals, our DFT code's and VASP's mean charges of an element differed by 0.01 e in the median, and by about 0.3 e at most, in perchlorates, where our DFT code's match a calculation with all the electrons."}, "notes": ["Sites are numbered by element in the order of the structure's list, and are given only where an element's atoms differ by 0.05 e or more.", "A Bader charge is not an oxidation state: in a salt it's usually smaller, and in an alloy it also counts how the atoms share the space.", "Our own script averages the atoms' charges, and gives any maximum of the density on a bond between two like atoms of a non-metal or metalloid to those atoms.", "Electrons between the atoms, as in an electride, count as an atom's unless the density has a maximum there."], "values": {"mean_charges_e": {"Y": 1.69, "Ni": -0.49, "Zn": -0.11}, "charges_of_unlike_sites_e": {"Ni1": -0.46, "Ni2": -0.51}, "mean_basin_volumes_Å3": {"Y": 15.0, "Ni": 14.2, "Zn": 14.2}}, "structure": {"cell": {"a": 5.046, "b": 8.482, "c": 4.019}, "sites": [["Y", "2a", 0, 0, 0], ["Ni", "2c", 0.5, 0, 0.5], ["Ni", "4i", 0, 0.3386, 0], ["Zn", "4f", 0.25, 0.25, 0.5]], "relaxed_in": "r²SCAN", "starting_structure": "a guess, made by putting other elements into another crystal's structure, and relaxing or resizing it with learned potentials"}, "ground_state": {"method": "r²SCAN", "program": "our DFT code", "energy_above_hull_meV_per_atom": 0, "magnetic_order": "none"}, "run_times": {"this_property": ["Our DFT code, r²SCAN single point with Bader charges (6 atoms, 960 k-points): 24 s on 4 vCPUs (AMD EPYC)."]}}